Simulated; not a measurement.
{"property": "segregation of a dopant, solute or vacancy to a planar fault", "host": "GaAs", "host_structure": "zinc-blende", "fault": "antiphase boundary on (1 1 0)", "guest": "Mg on a site of Ga, at a charge of −1", "series": ["Guests on sites of Ga at the antiphase boundary on (1 1 0) in zinc-blende GaAs"], "definition": "A segregation energy is that of the cell with the guest at a site, less that with it at the reference, 9.1 Å from the fault's middle. A negative one means that the fault binds the guest. The two elements change places across the boundary, so that as built like atoms bond, as many of each. As the clean fault relaxed, its two sides moved 0.3 Å sideways from the ideal structure's. The cell has a uniform background of opposite charge, and no free carriers. The record is for this charge alone, which needn't be the stable one.", "method": "r²SCAN in VASP 6.6.1, with plane waves and PAW, in a fixed periodic cell of 216 sites, in which the faults lie 18 Å apart and the guest 11.3 Å from its images. The learned potential PET-MAD, which knows no charge, relaxed 20 starts, with the guest or its neighbours pushed off each site. r²SCAN relaxed every atom, from each ideal site, shaken and without symmetry. It took the PAW files As, Ga and Mg, and our own optimiser moved the atoms. Any Bader charges are critic2's, on VASP's grid, and any moments are within the PAW spheres. The plane waves had a cutoff of 350 eV, with Gaussian smearing of 0.01 eV, and energies are taken to zero width. The k-mesh was 2×2×1, shifted off Γ. Each final structure was run with and without spin, unless it had closed shells and a gap of over 0.4 eV, and the lower state kept. HSE06 and PBEsol repeated the main sites as single points on r²SCAN's structures, at 350 and 350 eV. The structures were scaled by 1.002 for PBEsol, which brings the pure host to that functional's own volume. HSE06 began from r²SCAN's spin, at the one k-point (¼, ¼, ¼) and with a coarser grid for the orbitals, and its energies add r²SCAN's change from those to its own mesh and grid. There is no spin–orbit coupling, and no vibration or temperature. Neighbours are listed out to 3.00 Å, or to 1.22 times the nearest one's distance if that is more. The clean fault's and the perfect crystal's values are from smaller cells, with their own meshes and cutoffs. VASP's warning BRMIX is harmless where it comes from starting a charged cell with neutral atoms' densities.", "known_errors": "No segregation energy has been checked against a measurement. Wider or longer cells moved ten guests' energies by 0.003 eV (3%) on average, and at most by 0.019. A search with about three times the starts, and harder shakes, changed one of 32 cases drawn at random by over 0.01 eV: an interstitial H, by 0.08. None of those guests had a lone pair. Any checks and tests that are quoted were made in another program, our DFT code, on like cells. On 33 cases in semiconductors, the two programs' segregation energies differed on average by 0.005 eV (2%) in r²SCAN and 0.004 (2%) in HSE06, and at most by 0.04 of 1.5 eV.", "doubts": ["Some of these results are doubtful; see the notes after them."], "segregation_energy_on_the_site_nearest_the_fault's_middle_eV": {"r2SCAN": 0.634, "HSE06": 0.619, "PBEsol": 0.524}, "agreement": "The methods agree on the sign. They span 0.11, or 19% of their mean size.", "lowest_site_near_the_fault": {"height_ang": -3.02, "segregation_energy_eV": {"r2SCAN": -0.093, "HSE06": -0.099, "PBEsol": -0.098}}, "sites": [{"height_ang": -0.95, "segregation_energy_eV": {"r2SCAN": 0.634, "HSE06": 0.619, "PBEsol": 0.524}, "r2SCAN": {"without_the_guest": {"neighbours_ang": "1 Ga at 2.415, 1 As at 2.460, 2 As at 2.480"}, "neighbours_ang": "1 Ga at 2.520, 1 As at 2.526, 2 As at 2.533", "move_off_the_site_ang": 0.14, "bader_charge_e": 1.5, "gap_on_a_mesh_that_misses_the_band_edges_eV": 1.02}}, {"height_ang": -3.02, "segregation_energy_eV": {"r2SCAN": -0.093, "HSE06": -0.099, "PBEsol": -0.098}, "r2SCAN": {"without_the_guest": {"neighbours_ang": "2 As at 2.452, 1 As at 2.465, 1 As at 2.487"}, "neighbours_ang": "2 As at 2.530, 1 As at 2.550, 1 As at 2.567", "move_off_the_site_ang": 0.02, "bader_charge_e": 1.5, "gap_on_a_mesh_that_misses_the_band_edges_eV": 1.16}}, {"height_ang": -5.05, "segregation_energy_eV": {"r2SCAN": 0.019}, "r2SCAN": {"without_the_guest": {"neighbours_ang": "1 As at 2.446, 1 As at 2.451, 2 As at 2.456"}, "neighbours_ang": "4 As at 2.531", "move_off_the_site_ang": 0.0, "bader_charge_e": 1.5, "gap_on_a_mesh_that_misses_the_band_edges_eV": 1.19}}, {"height_ang": -7.03, "segregation_energy_eV": {"r2SCAN": -0.05}, "r2SCAN": {"without_the_guest": {"neighbours_ang": "2 As at 2.455, 2 As at 2.462"}, "neighbours_ang": "2 As at 2.534, 2 As at 2.547", "move_off_the_site_ang": 0.02, "bader_charge_e": 1.5, "gap_on_a_mesh_that_misses_the_band_edges_eV": 1.26}}, {"height_ang": 9.05, "role": "the reference", "stands_at_eV": 0.0, "r2SCAN": {"without_the_guest": {"neighbours_ang": "4 As at 2.454"}, "neighbours_ang": "4 As at 2.532", "move_off_the_site_ang": 0.0, "bader_charge_e": 1.5, "gap_on_a_mesh_that_misses_the_band_edges_eV": 1.29}}], "clean_fault_r2SCAN": {"energy_mJ_per_m2": 497, "expansion_along_the_normal_ang": 0.044, "volume_for_each_site_ang3": 22.86}, "perfect_crystal_r2SCAN": {"space_group": "F-43m (216)", "unstrained_cell_to_which_the_indices_refer": {"a_ang": 5.672, "b_ang": 5.672, "c_ang": 5.672, "alpha": 90.0, "beta": 90.0, "gamma": 90.0}, "bulk_modulus_at_fixed_shape_and_sites_GPa": 74, "unstrained_gap_on_its_own_denser_mesh_eV": 0.98}, "structures_r2SCAN": {"about": "The atoms are those nearest the guest, in Å from it, with z along the fault's normal.", "cell_ang": [[0.0, 11.344, 0.0], [-12.032, 0.0, 0.0], [0.0, 0.0, 36.183]], "at_a_height_of_-0.95_ang": ["Mg 0.000 0.000 0.000", "Ga 0.001 -1.604 1.943", "As 0.001 -1.435 -2.079", "As 2.083 1.441 0.003", "As -2.082 1.442 0.003", "As -2.024 2.650 2.120", "As 2.027 2.649 2.119", "Ga -1.994 -2.803 -1.987", "Ga 1.996 -2.803 -1.987", "Ga -4.005 -0.066 0.114", "Ga 4.006 -0.066 0.114", "Ga 0.001 -0.001 -4.018", "Ga -2.041 2.916 -1.954", "Ga 2.043 2.915 -1.954", "As 0.001 -0.343 4.096", "As 2.006 -3.079 2.133", "As -2.003 -3.079 2.133", "Ga 0.002 4.076 2.001"], "at_the_reference": ["Mg 0.000 0.000 0.000", "As 2.056 -1.477 0.001", "As -2.055 -1.477 0.001", "As 0.000 1.468 -2.066", "As 0.000 1.468 2.065", "Ga 4.002 -0.043 0.000", "Ga -4.002 -0.043 0.000", "Ga 0.000 0.031 4.006", "Ga 0.001 0.030 -4.007", "Ga -1.990 2.844 -2.041", "Ga 1.991 2.844 -2.041", "Ga 1.991 2.844 2.042", "Ga -1.991 2.844 2.042", "Ga 2.033 -2.859 -1.992", "Ga -2.032 -2.859 -1.992", "Ga -2.032 -2.859 1.994", "Ga 2.033 -2.859 1.994"]}, "notes_on_the_results": {"doubts": ["The two farthest sites differ by 0.050 eV, or 8% of the largest energy near the fault, so the reference is that uncertain."]}, "run_times": ["r²SCAN relaxation of the perfect crystal, in VASP (2 atoms): 119 s on 16 vCPUs (AMD EPYC).", "a search of a boundary's structures on the learned potential PET-MAD (36 atoms): 44 s on 16 vCPUs (AMD EPYC).", "r²SCAN relaxation of a fault, with single points of it and of the perfect crystal, in VASP (36 atoms): 2,932 s on 32 vCPUs (AMD EPYC).", "a search of a guest's sites and forms on the learned potential PET-MAD (216 atoms): 94 s on 16 vCPUs (AMD EPYC).", "r²SCAN runs of the wide cell without a guest, in VASP, 2 runs (216 atoms): 459 to 3,442 s each on 32 vCPUs (AMD EPYC, Intel Xeon).", "r²SCAN relaxation and single point of a guest at one site, in VASP, 5 runs (216 atoms): 1,863 to 3,093 s each on 32 vCPUs (AMD EPYC).", "HSE06 single points on r²SCAN's structures, in VASP, 3 runs (216 atoms): 2,717 to 4,131 s each on 32 vCPUs (AMD EPYC).", "PBEsol search for the perfect crystal's volume, in VASP (2 atoms): 22 s on 16 vCPUs (Intel Xeon).", "PBEsol single points on r²SCAN's structures, in VASP, 3 runs (216 atoms): 191 to 266 s each on 32 vCPUs (AMD EPYC)."]}